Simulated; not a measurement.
{"property": "migration barrier, by several methods", "host": "AlAs", "host_structure": "zinc-blende", "defect": "interstitial O", "charge": -2, "unpaired_electrons": 0, "definition": "The highest point of the lowest path that was found on which the guest can travel without end in at least one direction, counted from the defect's lowest form (a form is a relaxed local minimum), at a fixed charge and spin. As for diffusion in equilibrium, the path needn't pass through that form, though a guest that starts there has to get out of it first. The guest may take a host atom's site while that atom stays beside it (within 3.3 Å for the lowest form, unless the path has a lower one, and about 4.7 Å on the way, or 0.3 Å more in the larger cell). It leaves out the energy to form the defect, and any trapping at others. That path is r²SCAN's, for travel in all three dimensions. A rough first look in r²SCAN tried the charges +2, 0 and −2. This one was taken as the lowest of those over part of the gap. It needn't be the stable one at a given Fermi level.", "in_every_method": "The structures are r²SCAN's, in fixed supercells on the host's r²SCAN lattice, and the other methods' values are at those. A method shares the doubts of those that it builds on. There is no zero-point, thermal or spin–orbit term, and the two functionals have no added dispersion term. The values are for supercells with no spin polarisation, and a state with opposite moments on two parts of the defect can be lower. A charged cell has a uniform background, and no correction, which would nearly cancel in a barrier.", "check_against_measurements": "The measured barriers were of guests and vacancies, mostly in silicon, all under 2.1 eV, and none of a halogen. RPA+ and CCSD(T) came no nearer than r²SCAN. The search can miss a lower form or path, which no later method would mend, and a measured barrier can include trapping or be along a harder direction.", "methods": [{"method": "r²SCAN", "program": "dft", "how": "Plane-wave PAW DFT, on the host's r²SCAN lattice, with the supercell fixed and all atoms free. Forms were relaxed from many starts and joined by climbing-image elastic bands, in r²SCAN at 420 eV, in 64 sites with 2×2×2 k-points. The search then went on from its low forms and hops in 216 sites with one mean-value k-point. In all it took 54 relaxations and 35 bands in r²SCAN. r²SCAN's barrier is from single points on the deciding structures, at 520 eV with 2×2×2 k-points. Those runs were made earlier, and aren't among the times below.", "known_error": "It missed 20 measured barriers in covalent semiconductors by 0.11 eV on average (at worst 0.75 too low).", "barrier_eV": 2.49}, {"method": "HSE06", "program": "dft", "how": "r²SCAN's value, plus the change from r²SCAN to HSE06 in self-consistent single points, in 64 sites at 520 eV with 2×2×2 k-points.", "known_error": "It missed 20 measured barriers in covalent semiconductors by 0.14 eV on average (at worst 0.76 too low).", "barrier_eV": 2.43}, {"method": "RPA+ on r²SCAN's orbitals", "program": "dft", "how": "r²SCAN's value, plus the change from r²SCAN to exact exchange with random-phase correlation and a local short-range correction, evaluated once on r²SCAN's orbitals. That is for the whole cell of 64 sites at 500 eV, without the cores' correlation, at the one k-point (½, ½, 0).", "known_error": "It missed 19 measured barriers in covalent semiconductors by 0.11 eV on average (at worst 0.78 too low). Another k-point moved its change by up to 0.24 eV in a test with a small gap, and by 0.03 or less in four others.", "barrier_eV": 2.47, "each_run_with_its_scf": ["17.4 minutes on 32 vCPUs, with 19 GiB", "16.5 minutes on 32 vCPUs, with 19 GiB"]}, {"method": "RPA+ on HSE06's orbitals", "program": "dft", "how": "HSE06's value, plus the change from HSE06 to exact exchange with random-phase correlation and a local short-range correction, evaluated once on HSE06's orbitals. That is for the whole cell of 64 sites at 500 eV, without the cores' correlation, at the one k-point (½, ½, 0).", "known_error": "It missed 20 measured barriers in covalent semiconductors by 0.11 eV on average (at worst 0.77 too low). Other k-points moved its change by up to 0.05 eV in five hops in Si and Ge.", "barrier_eV": 2.48, "each_run_with_its_scf": ["22.3 minutes on 32 vCPUs, with 25 GiB", "19.2 minutes on 32 vCPUs, with 25 GiB"]}, {"method": "CCSD(T) embedded in RPA+", "program": "dft", "how": "The value in RPA+ on HSE06's orbitals, plus the change when coupled cluster with singles, doubles and perturbative triples replaces it for 62 electrons on and around 1 O, 5 Al and 3 As, in the same cell and at the same k-point. It keeps about 8 to 11 virtual natural orbitals for each occupied one, with an MP2 correction for more. The rest of the crystal stays in RPA+.", "known_error": "It missed 20 measured barriers in covalent semiconductors by 0.11 eV on average (at worst 0.73 too low). A larger region or more virtual orbitals moved it by up to 0.03 eV in five simple closed-shell hops.", "barrier_eV": 2.43, "each_run_with_its_scf_and_rpa": ["52.5 minutes on 32 vCPUs, with 43 GiB", "50.7 minutes on 32 vCPUs, with 43 GiB"]}], "warnings_in_those_runs": {"correlation_precision": "With these settings, the correlated method runs partly below double precision."}, "structures": {"about": "r²SCAN's places in the smaller cell, in Å, of the atoms near the change, at the minimum and then at the saddle, where like atoms are paired by nearness. The saddle needn't lie beside the minimum, so the arrows needn't show a single hop, and an atom's periodic image may be nearer to the guest than the place that is shown. A star marks CCSD(T)'s region.", "unit_cell_ang": [[5.678, 0.0, 0.0], [0.0, 5.678, 0.0], [0.0, 0.0, 5.678]], "supercell_ang": [[0.0, -11.356, 0.0], [-11.356, 0.0, 0.0], [0.0, 0.0, -11.356]], "atoms": ["O* 0.00 0.00 0.00 → 1.65 -0.92 -0.92", "Al* 1.14 1.14 -1.14 → 1.55 0.91 -1.23", "Al* 1.14 -1.14 1.14 → 1.55 -1.23 0.91", "Al* -1.14 -1.14 -1.14 → -1.40 -1.46 -1.46", "Al* -1.14 1.14 1.14 → -1.40 1.42 1.42", "Al* 4.30 -1.43 -1.43 → 3.87 -1.24 -1.24", "As* 2.99 0.00 0.00 → 3.32 0.43 0.43", "As* 0.00 -2.99 0.00 → -0.07 -2.92 0.01", "As* 0.00 0.00 -2.99 → -0.07 0.01 -2.92", "As 2.84 -2.84 -2.84 → 2.81 -2.83 -2.83", "As 0.00 2.99 0.00 → 0.08 2.70 -0.05", "As 0.00 0.00 2.99 → 0.08 -0.05 2.70", "As -2.99 0.00 0.00 → -2.83 -0.02 -0.02"]}, "run_times": ["r²SCAN single point, in the DFT code, 2 runs (65 atoms): 27 s each on 16 vCPUs (AMD EPYC).", "HSE06 single point, in the DFT code, 2 runs (65 atoms): 127 to 139 s each on 16 vCPUs (AMD EPYC).", "RPA+ single point on r²SCAN's orbitals, in the DFT code, 2 runs (65 atoms): 991 to 1,048 s each on 32 vCPUs (AMD EPYC).", "RPA+ single point on HSE06's orbitals, in the DFT code, 2 runs (65 atoms): 1,151 to 1,338 s each on 32 vCPUs (AMD EPYC).", "CCSD(T) within RPA+ single point on HSE06's orbitals, in the DFT code, 2 runs (65 atoms): 3,043 to 3,152 s each on 32 vCPUs (AMD EPYC)."]}